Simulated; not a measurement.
{"formula": "GdZr2F11", "space_group": "Ibam", "property": "magnetic ground state among collinear orders", "method": {"name": "r²SCAN", "program": "dft", "known_error": "On compounds whose moments are Gd's in our tests, it told rightly whether a magnet has a net moment or is an antiferromagnet in 74 of 88, and gave a net moment to 14 of the 68 antiferromagnets. Its competing phases and elements may have used any of our builds. Put on one zero, their energies agreed within 0.13 meV per atom in nine of ten, but about one magnetic run in fifty ended in another state."}, "notes": ["The moments are spins alone, and a site's is that within a sphere whose radius is about 0.4 of its atom's shortest bond.", "This is the lowest state found from seven collinear starts.", "The gap of a halide in r²SCAN is typically 25 to 35% too narrow, by our tests."], "caution": "Some of these results are doubtful; see the notes after them.", "values": {"magnetic_order": "ferromagnetic", "kind_of_order_is_decided_in_this_method": false, "net_moment_μB_per_formula_unit": 7.0, "magnetisation_T": 0.39, "site_moments_μB": {"Gd": 6.88}}, "structure": {"cell": {"a": 7.766, "b": 9.983, "c": 10.731}, "sites": [["Gd", "4a", 0, 0, 0.25], ["Zr", "8j", 0.1355, 0.3188, 0], ["F", "4d", 0.5, 0, 0], ["F", "8j", 0.129, 0.7181, 0], ["F", "16k", 0.1018, 0.1822, 0.1389], ["F", "16k", 0.2311, 0.0757, 0.3685]], "relaxed_in": "r²SCAN", "starting_structure": "a guess, made by putting other elements into another crystal's structure, and relaxing or resizing it with learned potentials"}, "ground_state": {"method": "r²SCAN", "program": "dft", "energy_above_hull_meV_per_atom": 9}, "notes_on_the_results": {"notes": ["The lowest orders that were compared lie within 1 meV per magnetic atom of each other, so in this method the crystal would order only below about 10 K, if at all, unless other pairs of spins couple more strongly.", "The magnetic order is undecided, since the lowest states are too close to rank with confidence. One of them has opposed spins and no net moment, and the values are for another."]}}